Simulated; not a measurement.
{"material": "amorphous As₃₃Ge₅Se₅₁.₅S₁₀.₅", "family": "chalcogenide glasses", "design": {"Ge": 5, "As": 33, "Sb": 0, "Si": 0, "Ga": 0, "chalcogens": {"Se": 83, "S": 17}}, "nominal_atomic_percent": {"As": 33, "Ge": 5, "Se": 51.46, "S": 10.54}, "method": "One small cell of this glass, which a learned potential quenched from the melt. r²SCAN-D3 in the DFT code relaxed the atoms without spin, in a cell whose volume the potential had set, and HSE06 was run on the result. A gap lies between a cell's highest filled and lowest empty levels at Γ. The gap without tail states leaves about four orbitals per hundred atoms out of each band. The formation energy is from the elements' crystals, with no correction. The quench is many orders of magnitude faster than any real melt's, and the glass has no hydrogen or pores, so a deposited film may be denser or lighter. This composition may crystallise or unmix when it is really melted. In tests r²SCAN-D3 lowered the potential's resting cells by 20 to 75 meV/atom, so the potential's structures are approximate.", "check_against_measurements": "None of these values has been checked against measurements.", "atoms_in_the_cell": {"As": 26, "Ge": 4, "S": 8, "Se": 41}, "shows_crystalline_order": false, "formation_energy_ev_per_atom": -0.069, "r2scan_gap_ev": 1.056, "r2scan_gap_without_tail_states_ev": 1.842, "hse06_gap_ev": 1.474, "hse06_gap_without_tail_states_ev": 2.368, "relaxation": {"converged": true, "steps": 45, "energy_change_ev": -2.478, "largest_force_left_ev_per_angstrom": 0.047}, "structure_from_the_learned_potential": {"cubic_cell_side_angstrom": 13.349, "positions_angstrom": {"As": [[7.098, 10.363, 0.615], [12.028, 12.529, 12.625], [1.43, 0.609, 10.488], [2.207, 12.3, 3.33], [10.34, 1.665, 6.098], [3.994, 3.559, 8.768], [7.221, 3.044, 8.104], [12.844, 0.933, 3.758], [8.249, 5.085, 2.819], [0.734, 4.182, 7.613], [6.123, 10.866, 10.631], [12.53, 6.683, 2.874], [2.562, 10.426, 9.573], [1.819, 6.282, 0.537], [8.525, 7.238, 5.527], [5.417, 3.429, 1.405], [11.343, 6.774, 13.023], [3.79, 1.561, 5.989], [3.955, 8.982, 12.629], [11.477, 0.883, 9.662], [8.382, 3.977, 10.164], [10.051, 11.357, 1.779], [11.131, 5.81, 9.582], [1.732, 3.07, 2.291], [8.94, 2.894, 0.317], [3.453, 9.346, 3.213]], "Ge": [[7.096, 13.319, 6.729], [7.097, 9.854, 7.521], [12.469, 7.065, 6.429], [1.177, 9.957, 6.114]], "S": [[11.918, 4.024, 8.426], [4.947, 3.519, 11.052], [0.802, 2.495, 4.61], [10.322, 13.281, 0.568], [7.644, 0.914, 8.683], [11.064, 7.555, 8.12], [6.833, 12.037, 12.437], [1.468, 10.277, 2.591]], "Se": [[0.137, 0.288, 8.482], [0.537, 9.842, 8.418], [8.241, 2.01, 11.519], [4.16, 6.889, 0.47], [9.218, 12.841, 5.776], [8.805, 3.544, 6.347], [11.736, 5.356, 5.017], [12.595, 9.025, 5.058], [6.339, 5.169, 10.815], [6.063, 1.397, 5.15], [7.786, 11.701, 2.523], [1.573, 6.231, 2.968], [10.857, 12.099, 10.57], [3.647, 3.934, 6.152], [6.153, 6.831, 5.856], [1.661, 11.731, 11.432], [12.52, 8.434, 0.913], [3.933, 1.167, 8.382], [3.145, 8.758, 5.566], [8.226, 10.538, 9.48], [2.589, 8.313, 10.758], [1.815, 3.948, 9.762], [11.897, 5.003, 1.234], [6.095, 8.623, 11.538], [7.212, 1.842, 1.665], [12.897, 6.386, 11.163], [10.677, 2.064, 3.751], [5.89, 4.901, 3.297], [4.503, 11.522, 3.337], [2.149, 3.98, 13.273], [1.527, 12.263, 5.686], [0.251, 1.333, 1.486], [8.109, 5.17, 0.403], [5.529, 11.556, 7.036], [8.617, 9.634, 5.738], [12.665, 1.46, 11.742], [9.373, 9.823, 0.044], [1.215, 6.516, 7.397], [8.527, 7.447, 3.126], [3.852, 1.864, 2.46], [5.935, 7.82, 7.984]]}}, "structure_relaxed_by_dft": {"cubic_cell_side_angstrom": 13.349, "positions_angstrom": {"As": [[7.144, 10.097, 0.6], [12.544, 12.69, 12.734], [2.025, 1.217, 10.459], [2.575, 11.652, 3.009], [10.032, 1.362, 6.081], [4.144, 4.05, 9.269], [7.255, 2.673, 8.242], [12.699, 0.866, 3.518], [7.581, 4.82, 2.774], [0.683, 4.089, 8.0], [6.392, 11.047, 10.578], [12.75, 7.247, 2.977], [2.838, 10.612, 9.564], [2.0, 6.362, 0.495], [8.209, 7.037, 5.209], [5.134, 2.978, 1.094], [11.567, 7.802, 12.89], [3.33, 1.677, 6.67], [4.059, 9.255, 12.638], [11.732, 0.668, 9.694], [8.552, 3.332, 10.273], [10.432, 10.656, 1.429], [10.96, 5.887, 9.634], [1.91, 2.944, 2.605], [8.654, 2.474, 0.385], [3.682, 8.575, 3.572]], "Ge": [[6.748, 13.141, 6.571], [7.155, 9.677, 7.499], [12.101, 7.314, 6.505], [1.303, 9.993, 6.183]], "S": [[11.834, 3.971, 8.905], [5.174, 4.599, 11.238], [0.983, 1.901, 4.636], [10.599, 12.739, 0.579], [7.714, 0.486, 8.488], [10.307, 7.077, 7.827], [7.169, 11.864, 12.543], [1.826, 9.527, 2.708]], "Se": [[0.62, 0.986, 8.499], [0.73, 10.397, 8.446], [7.46, 1.817, 11.714], [4.306, 7.178, 0.487], [8.574, 13.011, 5.083], [8.693, 3.334, 6.39], [11.954, 5.75, 4.736], [12.352, 9.489, 5.611], [7.067, 5.306, 10.385], [5.459, 1.472, 5.531], [8.18, 11.225, 2.359], [1.653, 6.309, 2.933], [11.699, 11.824, 10.621], [3.148, 3.936, 6.337], [5.883, 6.829, 5.802], [2.312, 12.297, 11.25], [12.832, 9.546, 0.279], [4.178, 1.523, 9.3], [2.974, 8.381, 5.951], [8.42, 10.402, 9.365], [2.331, 8.76, 11.022], [1.905, 4.333, 10.121], [11.764, 6.012, 1.158], [5.987, 8.76, 11.243], [7.072, 1.631, 1.939], [12.954, 7.136, 10.093], [10.766, 2.282, 3.992], [5.153, 4.687, 2.833], [4.777, 10.799, 3.343], [2.429, 4.088, 0.117], [1.721, 12.102, 5.267], [13.238, 2.139, 1.523], [7.986, 4.832, 0.412], [5.429, 11.232, 6.978], [8.56, 9.413, 5.621], [12.282, 1.607, 11.822], [9.413, 9.31, 13.013], [0.664, 6.744, 8.0], [7.786, 7.246, 2.861], [3.603, 1.314, 1.944], [6.108, 7.599, 8.012]]}}, "run_times": ["a learned potential's quench at 0.5 K/ps in LAMMPS, 4 melts to a run, 4 runs (399 to 400 atoms): 4,330 to 5,858 s each on 4 vCPUs (AMD EPYC, Intel Xeon).", "a learned potential's quench of 6 small cells in LAMMPS (79 atoms): 311 s on 4 vCPUs (AMD EPYC).", "r²SCAN-D3 relaxation, 6 runs (78 to 80 atoms): 118 to 769 s each on 16 vCPUs (AMD EPYC, Intel Xeon).", "r²SCAN-D3 single point, 6 runs (78 to 80 atoms): 12 to 29 s each on 16 vCPUs (AMD EPYC, Intel Xeon).", "HSE06 single point, 6 runs (78 to 80 atoms): 31 to 52 s each on 16 vCPUs (AMD EPYC, Intel Xeon)."]}